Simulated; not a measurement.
{"material": "P-3m1 BaMg₂As₂(10-11) on Pnma ScAlO₃(001)", "family": "junctions of semiconductors and insulators", "design": {"substrate": "ScAlO3", "film": "BaMg2As2", "fit": 1}, "method": "One abrupt interface between two stoichiometric slabs in vacuum, at 0 K, with the film strained to the substrate. Indices are on the axes of each space group's standard setting. Each crystal was relaxed beforehand in r²SCAN+rVV10 in VASP. The learned potential PET-MAD ranked its faces and endings, and with D3 chose the arrangement, and but for magnetic metals and some other magnets set the film's thinning and inner displacements and each slab's far face, which DFT holds as they are. r²SCAN+rVV10 in our DFT code (PAW, 480 eV, dipole correction) relaxed up to 6 Å on each side of the interface, and the same atoms of each slab alone, for up to three pairs of endings. The values are those of the pair with the highest work of separation less the cost of its two cuts, which is the potential's less what the bare slabs gain in DFT. Band edges are those of the unstrained bulk crystals in HSE06, plus any spin–orbit shift from r²SCAN in VASP, lined up by the atoms' potentials in each slab's middle, and followed to the interface along any field there.", "check_against_measurements": {"summary": "The valence offsets were compared with published measurements on 103 pairs, whatever face was measured, and the conduction offsets on 40, many of them derived from measured gaps. They were 0.91 and 0.93 eV off (root mean square). Half of the valence offsets were within 0.38 eV, but 19 missed by over 1 eV, and the worst by 3.9 eV. Sorted afterwards, those with a face that is said to be made neutral by a partly filled plane, or with a warning of a field, did no better than predicting no change, and those with a gap of over 6 eV were about 1.2 eV off. The work and the dipole are unchecked. About a fifth of the library was added after this comparison: most of its magnets, ordered alloys and semimetals, every crystal of over 24 atoms, and those with Pr, Nd or a noble gas.", "properties": {"valence offset": {"bar": "missed, with a mean error in a change of 0.92 eV, against a bar of 0.35 and 1.76 for predicting no change", "least_change_taken_as_resolved": "0.95 eV"}, "conduction offset": {"bar": "missed, with a mean error in a change of 0.70 eV, against a bar of 0.35 and 1.42 for predicting no change", "least_change_taken_as_resolved": "0.95 eV"}}}, "warnings": ["Nothing tests how far the two crystals would react in time, or whether this interface could be grown. Other faces, endings or oxygen contents can give very different values."], "substrate": {"formula": "ScAlO3", "space_group": "Pnma", "lattice_lengths_A": [5.224, 7.183, 4.926], "face": "(001)", "cells_in_the_ending": 1, "outer_planes_before_relaxing": "O₂, O at 0.4 Å, Sc₂Al₂ at 0.9 Å, O at 1.5 Å", "on_the_relaxed_bare_face": "each element's outermost atom lies at a depth of 0.0 Å for O, 0.5 Å for Sc and 0.8 Å for Al", "hse06_gap_eV": 6.54, "r2scan_rvv10_gap_without_spin_orbit_coupling_eV": 5.15, "spin_orbit_coupling_included": false, "bare_ionisation_energy_eV": 7.72, "bare_electron_affinity_eV": 1.19}, "film": {"formula": "BaMg2As2", "space_group": "P-3m1", "lattice_lengths_A": [4.468, 4.468, 7.729], "face": "(10-11)", "cells_in_the_ending": 1, "outer_planes_before_relaxing": "Mg, BaAs at 0.9 Å, As at 1.2 Å, Mg at 2.0 Å", "on_the_relaxed_bare_face": "each element's outermost atom lies at a depth of 0.0 Å for Mg, 0.4 Å for As and 0.5 Å for Ba", "note": "The lattice lengths are the unstrained crystal's, and the bare levels the strained film's.", "hse06_gap_eV": 1.57, "r2scan_rvv10_gap_without_spin_orbit_coupling_eV": 1.4, "spin_orbit_coupling_included": true, "bare_ionisation_energy_eV": 3.74, "bare_electron_affinity_eV": 2.16}, "fit": "2 cells of BaMg₂As₂(10-11) on 2 of ScAlO₃(001), with [2-1-1-3] along [110], in 75.0 Å² and 230 atoms; the film is strained by +1.7% and −4.5% in the plane and +0.7% along its normal", "values": {"valence_offset_eV": 3.39, "conduction_offset_eV": -1.58, "work_of_separation_J_per_m2": 1.07, "shortest_distance_across_A": 1.97, "interface_dipole_eV": -0.6, "alignment": "straddling (type I), with the lower conduction edge in BaMg₂As₂ and the higher valence edge in BaMg₂As₂"}, "standard_errors": {}, "definitions": {"valence_offset_eV": "The film's valence edge less the substrate's.", "conduction_offset_eV": "The film's conduction edge less the substrate's.", "work_of_separation_J_per_m2": "The energy to part the interface into two relaxed slabs, with the film still strained.", "shortest_distance_across_A": "The shortest distance between an atom of the substrate and one of the film.", "interface_dipole_eV": "How far joining raises the film's levels against the substrate's, from where a common vacuum level puts them."}, "search": ["the learned potential PET-MAD, with D3's dispersion, relaxed 32 placings, and has a work of separation of 1.16 J/m² for this one", "ScAlO₃ ends, before relaxing and in one cell of its face, in O₂, O at 0.4 Å, Sc₂Al₂ at 0.9 Å, O at 1.5 Å", "BaMg₂As₂ ends, before relaxing and in one cell of its face, in Mg, BaAs at 0.9 Å, As at 1.2 Å, Mg at 2.0 Å"], "other_endings": [], "bonding": "shortest distance across 1.97 Å (Mg–O, the film's atom first); contacts within 1.17 times their covalent radii and 0.7 Å of both atoms' shortest: Mg–O 4.0 per nm² at 1.97–2.29 Å, Mg–Al 1.3 per nm² at 2.74 Å, As–Sc 2.7 per nm² at 2.74–3.34 Å, Ba–O 4.0 per nm² at 2.76–2.89 Å, Ba–Sc 1.3 per nm² at 3.34 Å", "structure": {"cell_A": [[5.224, 7.183, 0.0], [-5.224, 7.183, 0.0], [0.0, 0.0, 56.0]], "symbols": "O O O Sc Al Al Sc O O O O O O Sc Al Al Sc O O O O O O Sc Al Al Sc O O O O O O Sc Al Al Sc O O O O O O Sc Al Al Sc O O O O O O Sc Al Al Sc O O O O O O Sc Al Al Sc O O O O O O Sc Al Al Sc O O O O O O Sc Al Al Sc O O O O O O Sc Al Al Sc O O O O O O Sc Al Al Sc O O O O O O Sc Al Al Sc O O O O O O Sc Al Al Sc O O O O O O Sc Al Al Sc O O O O O O Sc Al Al Sc O O O O O O Sc Al Al Sc O O O Mg As Ba As Mg Mg As Ba As Mg Mg As Ba As Mg Mg As Ba As Mg Mg As Ba As Mg Mg As Ba As Mg Mg As Ba As Mg Mg As Ba As Mg Mg As Ba As Mg Mg As Ba As Mg Mg As Ba As Mg Mg As Ba As Mg Mg As Ba As Mg Mg As Ba As Mg", "substrate_atoms": 160, "positions_from_the_learned_potential_A": [[0.85, 3.78, 6.52], [0.85, 7.0, 6.52], [-2.78, 8.98, 6.82], [-0.11, 12.57, 7.19], [-2.73, 7.22, 7.37], [2.49, 3.55, 7.37], [0.34, 1.79, 7.25], [2.97, 5.39, 7.39], [-1.07, 10.34, 8.26], [-1.07, 7.62, 8.26], [1.63, 3.23, 8.95], [-3.6, 7.55, 8.95], [0.25, 5.39, 9.19], [-2.24, 8.98, 9.65], [5.21, 7.19, 9.78], [-0.02, 3.58, 9.78], [2.22, 5.39, 9.96], [-0.23, 8.98, 10.38], [-1.58, 11.24, 10.75], [3.64, 6.72, 10.75], [1.02, 4.05, 11.32], [1.02, 6.72, 11.32], [-2.84, 8.98, 11.67], [-0.36, 12.57, 12.15], [-2.61, 7.18, 12.26], [2.61, 3.59, 12.26], [0.36, 1.8, 12.36], [2.84, 5.39, 12.84], [-1.02, 10.34, 13.2], [-1.02, 7.62, 13.2], [1.59, 3.16, 13.78], [-3.63, 7.62, 13.78], [0.22, 5.39, 14.14], [-2.25, 8.98, 14.62], [0.0, 0.0, 14.72], [0.0, 3.59, 14.72], [2.25, 5.39, 14.82], [-0.22, 8.98, 15.31], [-1.59, 11.21, 15.66], [3.63, 6.75, 15.66], [1.02, 4.03, 16.24], [1.02, 6.75, 16.24], [-2.84, 8.98, 16.6], [-0.36, 12.57, 17.08], [-2.61, 7.18, 17.18], [2.61, 3.59, 17.18], [0.36, 1.8, 17.29], [2.84, 5.39, 17.77], [-1.02, 10.34, 18.12], [-1.02, 7.62, 18.12], [1.59, 3.16, 18.7], [-3.63, 7.62, 18.7], [0.22, 5.39, 19.06], [-2.25, 8.98, 19.54], [0.0, 0.0, 19.65], [0.0, 3.59, 19.65], [2.25, 5.39, 19.75], [-0.22, 8.98, 20.23], [-1.6, 11.23, 20.58], [3.63, 6.75, 20.61], [1.01, 4.04, 21.19], [1.03, 6.75, 21.17], [-2.83, 8.98, 21.52], [-0.36, 12.53, 21.99], [-2.62, 7.19, 22.17], [-2.6, 10.75, 22.12], [0.4, 1.76, 22.18], [2.86, 5.41, 22.69], [-0.93, 10.46, 22.9], [-0.95, 7.52, 22.89], [1.6, 3.2, 23.68], [-3.67, 7.68, 23.65], [0.23, 5.4, 24.16], [-2.56, 9.04, 25.06], [5.18, 7.17, 24.52], [-0.06, 3.59, 24.38], [2.36, 5.5, 24.6], [-0.38, 8.97, 25.16], [-1.76, 11.15, 25.39], [3.57, 6.91, 25.41], [0.85, 10.96, 6.52], [-4.38, 7.0, 6.52], [2.44, 8.98, 6.82], [-0.11, 5.39, 7.19], [2.49, 7.22, 7.37], [2.49, 10.73, 7.37], [0.34, 8.98, 7.25], [-2.25, 5.39, 7.39], [-1.07, 3.15, 8.26], [4.16, 7.62, 8.26], [1.63, 10.42, 8.95], [1.63, 7.55, 8.95], [0.25, 12.57, 9.19], [2.98, 8.98, 9.65], [-0.02, 7.19, 9.78], [-0.02, 10.77, 9.78], [-3.0, 5.39, 9.96], [-0.23, 1.8, 10.38], [-1.58, 4.05, 10.75], [-1.58, 6.72, 10.75], [1.02, 11.23, 11.32], [-4.21, 6.72, 11.32], [2.39, 8.98, 11.67], [-0.36, 5.39, 12.15], [2.61, 7.18, 12.26], [-2.61, 3.59, 12.26], [0.36, 8.98, 12.36], [-2.39, 5.39, 12.84], [-1.02, 3.16, 13.2], [4.21, 7.62, 13.2], [1.59, 10.34, 13.78], [1.59, 7.62, 13.78], [0.22, 12.57, 14.14], [2.98, 8.98, 14.62], [0.0, 7.18, 14.72], [0.0, 10.77, 14.72], [-2.98, 5.39, 14.82], [-0.22, 1.8, 15.31], [-1.59, 4.03, 15.66], [-1.59, 6.75, 15.66], [1.02, 11.21, 16.24], [-4.21, 6.75, 16.24], [2.39, 8.98, 16.6], [-0.36, 5.39, 17.08], [2.61, 7.18, 17.18], [-2.61, 3.59, 17.18], [0.36, 8.98, 17.29], [-2.39, 5.39, 17.77], [-1.02, 3.16, 18.12], [4.21, 7.62, 18.12], [1.59, 10.34, 18.7], [1.59, 7.62, 18.7], [0.22, 12.57, 19.06], [2.98, 8.98, 19.54], [0.0, 7.18, 19.65], [0.0, 10.77, 19.65], [-2.98, 5.39, 19.75], [-0.22, 1.8, 20.23], [-1.6, 4.04, 20.6], [-1.61, 6.72, 20.59], [1.03, 11.22, 21.19], [-4.22, 6.75, 21.21], [2.34, 8.98, 21.57], [-0.39, 5.44, 21.95], [2.61, 7.2, 22.11], [2.6, 10.76, 22.12], [0.33, 8.97, 22.19], [-2.37, 5.35, 22.76], [-1.03, 3.1, 22.98], [4.2, 7.64, 23.05], [1.59, 10.34, 23.83], [1.55, 7.6, 23.77], [0.33, 12.56, 24.25], [3.06, 8.91, 24.59], [-0.24, 7.21, 24.49], [-0.21, 10.74, 24.52], [-2.8, 5.11, 24.75], [0.04, 1.79, 25.21], [-1.52, 3.68, 25.47], [-1.84, 6.83, 25.36], [0.92, 3.36, 49.48], [-4.0, 7.97, 49.07], [3.25, 8.16, 48.94], [2.75, 4.87, 48.55], [-2.13, 9.5, 47.69], [-4.33, 7.64, 46.39], [3.82, 8.63, 45.62], [3.26, 5.3, 45.32], [-2.54, 9.15, 45.08], [0.39, 2.98, 44.33], [3.48, 8.34, 42.89], [3.8, 5.75, 42.08], [-1.99, 9.6, 41.86], [0.06, 2.68, 41.65], [-4.84, 7.28, 40.85], [3.48, 5.46, 39.4], [-1.43, 10.06, 38.59], [0.62, 3.14, 38.38], [0.06, 14.17, 38.17], [2.99, 8.0, 37.36], [-1.75, 9.77, 35.92], [1.18, 3.59, 35.11], [-4.6, 7.44, 34.89], [2.67, 7.71, 34.68], [2.99, 5.13, 33.88], [0.86, 3.3, 32.43], [-4.07, 7.87, 31.66], [3.2, 8.16, 31.48], [2.69, 4.81, 31.23], [-2.3, 9.42, 30.41], [-4.5, 7.58, 28.98], [3.56, 8.59, 28.41], [3.36, 5.29, 27.8], [-2.78, 9.14, 27.8], [-0.11, 2.76, 26.98], [-1.7, 6.96, 49.48], [-1.39, 4.38, 49.07], [0.64, 11.75, 48.94], [0.14, 8.47, 48.55], [0.48, 5.9, 47.69], [-1.71, 4.04, 46.39], [1.2, 12.22, 45.62], [0.65, 8.89, 45.32], [0.08, 5.56, 45.08], [-2.23, 6.57, 44.33], [0.87, 11.93, 42.89], [1.19, 9.34, 42.08], [0.63, 6.01, 41.86], [-2.55, 6.27, 41.65], [-2.23, 3.69, 40.85], [0.87, 9.05, 39.4], [1.18, 6.47, 38.59], [-1.99, 6.73, 38.38], [2.67, 10.58, 38.17], [0.38, 11.59, 37.36], [0.86, 6.18, 35.92], [-1.43, 7.18, 35.11], [-1.99, 3.85, 34.89], [0.06, 11.3, 34.68], [0.38, 8.72, 33.88], [-1.75, 6.89, 32.43], [-1.42, 4.35, 31.67], [0.63, 11.74, 31.35], [0.02, 8.43, 31.18], [0.45, 5.84, 30.36], [-1.76, 4.01, 29.04], [1.27, 12.21, 27.93], [0.51, 8.94, 27.84], [0.25, 5.48, 27.74], [-2.01, 6.63, 27.31]], "relaxed_positions_A": [[0.85, 3.78, 6.52], [0.85, 7.0, 6.52], [-2.78, 8.98, 6.82], [-0.11, 12.57, 7.19], [-2.73, 7.22, 7.37], [2.49, 3.55, 7.37], [0.34, 1.79, 7.25], [2.97, 5.39, 7.39], [-1.07, 10.34, 8.26], [-1.07, 7.62, 8.26], [1.63, 3.23, 8.95], [-3.6, 7.55, 8.95], [0.25, 5.39, 9.19], [-2.24, 8.98, 9.65], [5.21, 7.19, 9.78], [-0.02, 3.58, 9.78], [2.22, 5.39, 9.96], [-0.23, 8.98, 10.38], [-1.58, 11.24, 10.75], [3.64, 6.72, 10.75], [1.02, 4.05, 11.32], [1.02, 6.72, 11.32], [-2.84, 8.98, 11.67], [-0.36, 12.57, 12.15], [-2.61, 7.18, 12.26], [2.61, 3.59, 12.26], [0.36, 1.8, 12.36], [2.84, 5.39, 12.84], [-1.02, 10.34, 13.2], [-1.02, 7.62, 13.2], [1.59, 3.16, 13.78], [-3.63, 7.62, 13.78], [0.22, 5.39, 14.14], [-2.25, 8.98, 14.62], [0.0, 0.0, 14.72], [0.0, 3.59, 14.72], [2.25, 5.39, 14.82], [-0.22, 8.98, 15.31], [-1.59, 11.21, 15.66], [3.63, 6.75, 15.66], [1.02, 4.03, 16.24], [1.02, 6.75, 16.24], [-2.84, 8.98, 16.6], [-0.36, 12.57, 17.08], [-2.61, 7.18, 17.18], [2.61, 3.59, 17.18], [0.36, 1.8, 17.29], [2.84, 5.39, 17.77], [-1.02, 10.34, 18.12], [-1.02, 7.62, 18.12], [1.59, 3.16, 18.7], [-3.63, 7.62, 18.7], [0.22, 5.39, 19.06], [-2.25, 8.98, 19.54], [0.0, 0.0, 19.65], [0.0, 3.59, 19.65], [2.25, 5.39, 19.75], [-0.22, 8.98, 20.23], [-1.6, 11.23, 20.56], [3.63, 6.76, 20.58], [1.03, 4.04, 21.17], [1.03, 6.75, 21.17], [-2.83, 8.98, 21.51], [-0.35, 12.54, 22.0], [-2.62, 7.19, 22.17], [-2.6, 10.75, 22.11], [0.4, 1.76, 22.18], [2.86, 5.41, 22.66], [-0.93, 10.45, 22.88], [-0.95, 7.51, 22.88], [1.59, 3.2, 23.67], [-3.67, 7.68, 23.64], [0.23, 5.39, 24.12], [-2.53, 9.04, 25.03], [5.17, 7.17, 24.48], [-0.08, 3.59, 24.35], [2.35, 5.48, 24.57], [-0.36, 8.96, 25.14], [-1.76, 11.14, 25.36], [3.58, 6.88, 25.38], [0.85, 10.96, 6.52], [-4.38, 7.0, 6.52], [2.44, 8.98, 6.82], [-0.11, 5.39, 7.19], [2.49, 7.22, 7.37], [2.49, 10.73, 7.37], [0.34, 8.98, 7.25], [-2.25, 5.39, 7.39], [-1.07, 3.15, 8.26], [4.16, 7.62, 8.26], [1.63, 10.42, 8.95], [1.63, 7.55, 8.95], [0.25, 12.57, 9.19], [2.98, 8.98, 9.65], [-0.02, 7.19, 9.78], [-0.02, 10.77, 9.78], [-3.0, 5.39, 9.96], [-0.23, 1.8, 10.38], [-1.58, 4.05, 10.75], [-1.58, 6.72, 10.75], [1.02, 11.23, 11.32], [-4.21, 6.72, 11.32], [2.39, 8.98, 11.67], [-0.36, 5.39, 12.15], [2.61, 7.18, 12.26], [-2.61, 3.59, 12.26], [0.36, 8.98, 12.36], [-2.39, 5.39, 12.84], [-1.02, 3.16, 13.2], [4.21, 7.62, 13.2], [1.59, 10.34, 13.78], [1.59, 7.62, 13.78], [0.22, 12.57, 14.14], [2.98, 8.98, 14.62], [0.0, 7.18, 14.72], [0.0, 10.77, 14.72], [-2.98, 5.39, 14.82], [-0.22, 1.8, 15.31], [-1.59, 4.03, 15.66], [-1.59, 6.75, 15.66], [1.02, 11.21, 16.24], [-4.21, 6.75, 16.24], [2.39, 8.98, 16.6], [-0.36, 5.39, 17.08], [2.61, 7.18, 17.18], [-2.61, 3.59, 17.18], [0.36, 8.98, 17.29], [-2.39, 5.39, 17.77], [-1.02, 3.16, 18.12], [4.21, 7.62, 18.12], [1.59, 10.34, 18.7], [1.59, 7.62, 18.7], [0.22, 12.57, 19.06], [2.98, 8.98, 19.54], [0.0, 7.18, 19.65], [0.0, 10.77, 19.65], [-2.98, 5.39, 19.75], [-0.22, 1.8, 20.23], [-1.61, 4.03, 20.57], [-1.61, 6.72, 20.57], [1.04, 11.22, 21.18], [-4.21, 6.74, 21.19], [2.34, 8.98, 21.54], [-0.39, 5.42, 21.96], [2.61, 7.21, 22.11], [2.61, 10.75, 22.12], [0.34, 8.97, 22.21], [-2.38, 5.35, 22.73], [-1.0, 3.14, 22.91], [4.21, 7.62, 23.0], [1.59, 10.33, 23.81], [1.56, 7.59, 23.77], [0.32, 12.55, 24.18], [3.03, 8.89, 24.75], [-0.24, 7.2, 24.48], [-0.2, 10.74, 24.5], [-2.82, 5.12, 24.73], [-0.03, 1.79, 25.16], [-1.54, 3.69, 25.43], [-1.84, 6.83, 25.34], [0.86, 3.38, 49.46], [-4.06, 7.99, 49.04], [3.19, 8.18, 48.92], [2.69, 4.89, 48.52], [-2.18, 9.51, 47.67], [-4.38, 7.65, 46.37], [3.76, 8.65, 45.59], [3.21, 5.32, 45.29], [-2.59, 9.16, 45.06], [0.33, 2.99, 44.3], [3.43, 8.35, 42.86], [3.74, 5.77, 42.05], [-2.04, 9.62, 41.84], [0.01, 2.7, 41.63], [-4.9, 7.3, 40.82], [3.42, 5.48, 39.38], [-1.48, 10.08, 38.56], [0.57, 3.15, 38.35], [0.01, 14.19, 38.14], [2.94, 8.02, 37.33], [-1.8, 9.79, 35.89], [1.13, 3.61, 35.08], [-4.66, 7.46, 34.87], [2.61, 7.72, 34.66], [2.93, 5.14, 33.85], [0.81, 3.32, 32.41], [-4.13, 7.89, 31.6], [3.14, 8.17, 31.44], [2.65, 4.83, 31.18], [-2.36, 9.45, 30.39], [-4.58, 7.58, 28.94], [3.47, 8.6, 28.29], [3.29, 5.29, 27.77], [-2.84, 9.15, 27.75], [-0.11, 2.79, 26.97], [-1.75, 6.97, 49.46], [-1.44, 4.4, 49.04], [0.58, 11.77, 48.92], [0.08, 8.48, 48.52], [0.43, 5.92, 47.67], [-1.77, 4.06, 46.37], [1.15, 12.24, 45.59], [0.6, 8.91, 45.29], [0.02, 5.57, 45.06], [-2.28, 6.59, 44.3], [0.82, 11.94, 42.86], [1.13, 9.36, 42.05], [0.57, 6.03, 41.84], [-2.6, 6.29, 41.63], [-2.28, 3.71, 40.82], [0.81, 9.07, 39.38], [1.13, 6.48, 38.56], [-2.04, 6.74, 38.35], [2.62, 10.6, 38.14], [0.33, 11.61, 37.33], [0.81, 6.19, 35.89], [-1.48, 7.2, 35.08], [-2.05, 3.87, 34.87], [0.0, 11.32, 34.66], [0.32, 8.73, 33.85], [-1.8, 6.91, 32.41], [-1.48, 4.36, 31.62], [0.57, 11.76, 31.35], [-0.03, 8.45, 31.14], [0.39, 5.86, 30.35], [-1.84, 4.02, 29.0], [1.21, 12.24, 27.85], [0.42, 8.96, 27.86], [0.18, 5.49, 27.73], [-2.07, 6.65, 27.29]], "largest_force_eV_per_A": 0.049}, "run_times": ["structure search with the learned potential PET-MAD and D3 (230 atoms): 541 s on 16 vCPUs (AMD EPYC).", "r²SCAN+rVV10 potentials and edges of a bulk crystal in our DFT code, 2 runs (5 to 20 atoms): 4 to 5 s each on 16 vCPUs (AMD EPYC).", "HSE06 band edges of a bulk crystal in our DFT code, 2 runs (5 to 20 atoms): 6 to 11 s each on 16 vCPUs (AMD EPYC).", "r²SCAN+rVV10 relaxation of a slab in our DFT code, 3 runs (70 to 230 atoms): 72 to 1,885 s each on 16 vCPUs (Intel Xeon).", "r²SCAN+rVV10 single point of a slab in our DFT code (230 atoms): 389 s on 60 vCPUs (Intel Xeon).", "r²SCAN+rVV10 single point of a slab in our DFT code, 2 runs (70 to 160 atoms): 115 to 168 s each on 16 vCPUs (Intel Xeon)."]}